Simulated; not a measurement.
{"formula": "CaTa4S8", "space_group": "P6_3/mmc", "property": "plasma frequency and Fermi velocity", "method": {"name": "r²SCAN", "program": "The DFT code and BoltzTraP2 26.3.1", "known_error": "In our tests on 28 metals, its plasma frequencies missed the measured ones by 13% in the median and were mostly too high, most of all in the magnets Fe and FeSn, at 1.7 and 2.6 times the measured."}, "notes": ["BoltzTraP2 interpolated the bands from 1470 irreducible k-points. The sums over the Fermi surface are at 300 K, without spin–orbit coupling. The plasma frequency is Drude's, unscreened. All electrons are taken to have one mean free path λ, which isn't calculated. Correlations that make electrons heavier are left out."], "caution": "Some of these results are doubtful; see the notes after them.", "structure": {"cell": {"a": 6.694, "c": 14.22}, "sites": [["Ca", "2a", 0, 0, 0], ["Ta", "2b", 0, 0, 0.25], ["Ta", "6h", 0.4928, 0.9856, 0.25], ["S", "4f", "1/3", "2/3", 0.1375], ["S", "12k", 0.1685, 0.337, 0.6421]], "relaxed_in": "r²SCAN", "starting_structure": "a guess, made by putting other elements into another crystal's structure, and relaxing or resizing it with learned potentials"}, "values": {"plasma_frequency_eV": 1.34, "rms_fermi_velocity_1e5_m_per_s": 2.41, "resistivity_times_mean_free_path_1e-16_ohm_m2": 72.0, "lowest_plasma_frequency_eV": 0.36, "highest_plasma_frequency_eV": 1.62, "resistivity_times_mean_free_path_along_best_axis_1e-16_ohm_m2": 50.3, "resistivity_times_mean_free_path_along_worst_axis_1e-16_ohm_m2": 540}, "ground_state": {"method": "r²SCAN", "program": "dft", "energy_above_hull_meV_per_atom": 0, "magnetic_order": "none"}, "notes_on_the_results": {"notes": ["The plasma frequency is 1.62 eV in the ab plane and 0.36 along c, with a root mean square of 1.34. On their own k-mesh, these sums have 0.25 states per eV and atom at the Fermi level.", "The resistivity times λ is 50.3 × 10⁻¹⁶ Ω m² in the ab plane and 540 along c, with a harmonic mean of 72.0.", "In this method it has few carriers, whose number rests on a slight overlap of the bands, so these figures are only rough."]}, "run_times": {"this_property": ["r²SCAN single point with band energies, 12 runs (26 atoms, 108 k-points): from 19 s (bands at 24 k-points) to 91 s (bands at 735 k-points) on 16 vCPUs (AMD EPYC), summing to 11 min.", "BoltzTraP2, band interpolation and Boltzmann transport, 6 runs (26 atoms, 8 bands): from 3 s (24 irreducible k-points) to 33 s (1,470 irreducible k-points) on 4 vCPUs (AMD EPYC), summing to 52 s.", "Together these used 3.1 vCPU-hours."]}}